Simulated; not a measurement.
{"formula": "Zr5AgGe3", "space_group": "P6_3/mcm", "property": "orbital make-up of the electronic states", "method": {"name": "r²SCAN, with Löwdin's projections of the states", "program": "our DFT code", "known_error": "In our tests on 61 crystals, our DFT code and VASP agreed within 0.05 eV on a centre and 1 point on a share nine times in ten, but another choice of orbitals often changes a share by 10 to 60% of itself, and typically moves a centre by 0.1 eV, or by 0.3 for an early metal's d and 0.7 for a metal's p."}, "notes": ["Our DFT code projects the states on free atoms' orbitals, made orthogonal by Löwdin's method, and our own script averages over energy, so counts and shares are approximate.", "A shell's centre is the mean energy of the middle 80% of its filled states, over all its element's atoms, and its marks are the means around their 10% and 90% points. Its count includes its share of the bonds, so a formally empty shell has one too.", "Energies are from the Fermi level, and states are counted down to −12 eV, or −17 for Zr 4d, Ge 4s and Ge 4p. A shell may have gaps between its marks, so its centre is a mean and needn't be a level. Weight in a distant band can pull a mark far out, and the centre too.", "Densities of states are of both spins, and are converged to about 5%, except beside narrow peaks and in dips. Those at the Fermi level are averaged over about 0.1 eV, so beside a steep edge they take in its tail.", "The rest of the states lies in shells that aren't named, such as most elements' outer s, or in no orbital, as between the atoms. Most metals' empty p shells aren't projected on, so their neighbours' counts and shares take in part of that weight."], "values": {"filled_shells": {"Zr 4d": {"electrons_per_atom": 3.1, "centre_eV": -1.88, "lower_mark_eV": -5.7, "upper_mark_eV": -0.4}, "Ag 4d": {"electrons_per_atom": 9.7, "centre_eV": -5.63, "lower_mark_eV": -6.3, "upper_mark_eV": -4.4}, "Ge 4s": {"electrons_per_atom": 1.4, "centre_eV": -8.9, "lower_mark_eV": -9.6, "upper_mark_eV": -6.5}, "Ge 4p": {"electrons_per_atom": 3.1, "centre_eV": -2.76, "lower_mark_eV": -4.7, "upper_mark_eV": -1.3}}, "states_at_the_fermi_level_per_eV_per_atom": 0.38, "mean_states_per_eV_per_atom_in_ranges_from_the_fermi_level": {"−1.5 to 0 eV": 0.66, "−0.3 to 0 eV": 0.54, "0 to 0.3 eV": 0.45, "0 to 1.5 eV": 0.58}, "shares_at_the_fermi_level_percent": {"Zr 4d": 82, "Ge 4p": 8, "Ge 4s": 1, "Ag 4d": 1, "the rest": 8}, "states_at_the_fermi_level_per_eV_per_atom_of_its_element": {"Zr 4d": 0.57, "Ag 4d": 0.026, "Ge 4s": 0.013, "Ge 4p": 0.089}}, "structure": {"cell": {"a": 8.361, "c": 5.723}, "sites": [["Zr", "4d", "1/3", "2/3", 0], ["Zr", "6g", 0.2955, 0, 0.25], ["Ag", "2b", 0, 0, 0], ["Ge", "6g", 0.6295, 0, 0.25]], "relaxed_in": "r²SCAN", "starting_structure": "a guess, made by putting other elements into another crystal's structure, and relaxing or resizing it with learned potentials"}, "ground_state": {"method": "r²SCAN", "program": "our DFT code", "energy_above_hull_meV_per_atom": 100, "magnetic_order": "none"}, "notes_on_the_results": {"notes": ["Within 1.5 eV of the Fermi level the density of states, per eV and atom and averaged over about 0.1 eV, is highest (1.04) at −0.70 eV. It stays above half of that from −1.18 to −0.38 eV. Within 1.5 eV of the Fermi level it is lowest (0.33) at +0.05 eV."]}, "run_times": {"this_property": ["Our DFT code, r²SCAN single point with density of states (18 atoms, 150 k-points, 972-point k-mesh for the density of states): 55 s on 16 vCPUs (Intel Xeon)."]}}